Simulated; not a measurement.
{"material": "amorphous Si₆₅La₃₅ oxynitride with 8% N", "family": "silicate, aluminate and oxynitride glasses", "design": {"Al": 0, "Mg": 0, "Sr": 0, "La": 35, "Y": 0, "Sc": 0, "Ta": 0, "Ti": 0, "nitrogen": 8}, "nominal_atomic_percent": {"Si": 23.59, "La": 12.71, "O": 58.6, "N": 5.1}, "method": "One small cell of this glass, which a learned potential quenched from the melt. r²SCAN in the DFT code relaxed the atoms without spin, in a cell whose volume the potential had set, and HSE06 was run on the result. A gap lies between a cell's highest filled and lowest empty levels at Γ, so tail and defect states count. The formation energy is from the elements' crystals and O₂ and N₂ molecules, with no correction. The quench is many orders of magnitude faster than any real melt's, and the glass has no hydrogen or pores, so a deposited film may be denser or lighter. This composition may crystallise, unmix or lose nitrogen when it is really melted.", "check_against_measurements": "None of these values has been checked against measurements.", "atoms_in_the_cell": {"La": 10, "N": 4, "O": 45, "Si": 18}, "shows_crystalline_order": false, "formation_energy_ev_per_atom": -3.059, "r2scan_gap_ev": 4.08, "hse06_gap_ev": 5.118, "relaxation": {"converged": true, "steps": 7, "energy_change_ev": -0.117, "largest_force_left_ev_per_angstrom": 0.045}, "structure_from_the_learned_potential": {"cubic_cell_side_angstrom": 10.398, "positions_angstrom": {"La": [[6.399, 0.883, 4.283], [1.976, 0.583, 9.401], [10.351, 4.079, 9.301], [6.472, 6.415, 9.346], [4.505, 4.943, 5.229], [9.308, 7.472, 7.15], [9.731, 2.304, 2.767], [6.287, 7.604, 2.86], [4.074, 3.516, 9.398], [2.647, 9.02, 6.036]], "N": [[4.711, 9.146, 7.422], [10.257, 8.086, 0.704], [0.729, 6.249, 2.753], [10.187, 9.403, 5.672]], "O": [[4.119, 6.033, 9.22], [7.59, 2.945, 3.667], [6.734, 7.271, 7.054], [5.994, 9.973, 2.291], [9.112, 8.06, 3.27], [3.55, 2.232, 0.91], [0.337, 3.862, 7.072], [1.868, 2.853, 9.179], [8.843, 0.295, 3.654], [3.627, 0.386, 5.026], [5.617, 4.244, 7.477], [1.412, 3.752, 1.865], [8.335, 8.077, 9.145], [2.503, 2.951, 5.661], [4.495, 7.373, 5.452], [8.145, 5.018, 8.071], [0.409, 4.046, 4.394], [4.744, 2.634, 4.456], [8.776, 5.299, 3.532], [6.716, 0.507, 7.731], [1.569, 0.472, 7.078], [0.123, 1.775, 5.39], [0.732, 8.855, 8.553], [4.231, 1.152, 8.649], [7.672, 2.655, 6.732], [5.776, 9.933, 9.971], [8.14, 9.847, 0.733], [7.618, 7.239, 1.004], [2.333, 1.86, 3.307], [3.066, 5.105, 3.536], [4.833, 7.288, 1.008], [0.035, 6.462, 5.437], [6.338, 4.059, 10.301], [0.802, 9.123, 3.158], [0.446, 6.335, 9.05], [2.436, 7.929, 10.258], [6.789, 1.671, 1.014], [8.097, 2.268, 9.259], [2.738, 5.599, 0.912], [9.372, 0.8, 7.592], [6.443, 9.053, 5.092], [7.219, 4.833, 5.548], [8.806, 3.476, 0.923], [6.123, 5.286, 3.376], [0.994, 1.366, 1.123]], "Si": [[7.954, 1.508, 7.848], [3.575, 6.784, 0.161], [7.186, 4.206, 7.049], [0.866, 3.211, 5.749], [0.141, 7.812, 2.36], [7.419, 4.516, 3.946], [6.616, 0.047, 0.873], [2.048, 5.227, 2.326], [10.275, 5.597, 4.117], [0.873, 7.75, 9.723], [2.198, 2.277, 1.733], [3.301, 1.907, 4.618], [8.599, 8.329, 0.305], [7.446, 2.955, 0.233], [0.083, 0.476, 6.43], [5.309, 10.355, 8.425], [9.764, 9.414, 4.042], [5.662, 8.243, 6.311]]}}, "structure_relaxed_by_dft": {"cubic_cell_side_angstrom": 10.398, "positions_angstrom": {"La": [[6.391, 0.85, 4.267], [2.006, 0.582, 9.444], [10.361, 4.07, 9.285], [6.46, 6.445, 9.354], [4.512, 4.928, 5.223], [9.289, 7.447, 7.138], [9.728, 2.301, 2.759], [6.281, 7.6, 2.852], [4.089, 3.505, 9.405], [2.627, 9.006, 6.082]], "N": [[4.726, 9.13, 7.434], [10.266, 8.117, 0.695], [0.717, 6.238, 2.733], [10.158, 9.426, 5.668]], "O": [[4.109, 6.031, 9.225], [7.609, 2.937, 3.714], [6.778, 7.297, 7.034], [6.046, 9.964, 2.27], [9.095, 8.062, 3.268], [3.525, 2.137, 0.883], [0.344, 3.888, 7.042], [1.853, 2.836, 9.19], [8.864, 0.284, 3.598], [3.615, 0.359, 5.025], [5.626, 4.272, 7.495], [1.426, 3.724, 1.843], [8.345, 8.105, 9.127], [2.487, 2.922, 5.667], [4.483, 7.334, 5.503], [8.155, 5.052, 8.074], [0.423, 4.044, 4.376], [4.744, 2.597, 4.471], [8.769, 5.305, 3.553], [6.716, 0.522, 7.709], [1.545, 0.492, 7.088], [0.084, 1.779, 5.383], [0.803, 8.811, 8.52], [4.231, 1.165, 8.623], [7.692, 2.687, 6.745], [5.778, 9.971, 9.961], [8.165, 9.914, 0.673], [7.61, 7.32, 0.997], [2.344, 1.851, 3.314], [3.041, 5.127, 3.544], [4.825, 7.285, 1.005], [0.062, 6.462, 5.422], [6.326, 4.082, 10.317], [0.814, 9.083, 3.172], [0.478, 6.313, 9.093], [2.438, 7.922, 10.291], [6.776, 1.697, 1.023], [8.071, 2.296, 9.263], [2.741, 5.576, 0.911], [9.369, 0.822, 7.612], [6.393, 9.029, 5.057], [7.194, 4.851, 5.565], [8.801, 3.489, 0.929], [6.118, 5.261, 3.384], [0.979, 1.325, 1.161]], "Si": [[7.947, 1.537, 7.852], [3.571, 6.768, 0.165], [7.191, 4.226, 7.069], [0.856, 3.199, 5.738], [0.121, 7.802, 2.353], [7.417, 4.511, 3.976], [6.634, 0.078, 0.853], [2.039, 5.197, 2.32], [10.277, 5.595, 4.12], [0.892, 7.739, 9.722], [2.199, 2.235, 1.736], [3.3, 1.887, 4.631], [8.607, 8.387, 0.282], [7.436, 2.979, 0.243], [0.067, 0.489, 6.439], [5.311, 10.372, 8.409], [9.781, 9.416, 4.029], [5.659, 8.22, 6.31]]}}, "run_times": ["a learned potential's quench at 7 K/ps in LAMMPS, 4 melts to a run, 4 runs (397 to 402 atoms): 3,584 to 6,104 s each on 4 vCPUs (AMD EPYC).", "a learned potential's quench of 6 small cells in LAMMPS (80 atoms): 297 s on 4 vCPUs (AMD EPYC).", "r²SCAN relaxation, 6 runs (77 to 80 atoms): 42 to 99 s each on 16 vCPUs (Intel Xeon).", "r²SCAN single point, 6 runs (77 to 80 atoms): 8 to 20 s each on 16 vCPUs (Intel Xeon).", "HSE06 single point, 6 runs (77 to 80 atoms): 18 to 46 s each on 16 vCPUs (Intel Xeon)."]}